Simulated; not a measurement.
{"series": "Wet etching by HF₂⁻, with 4 further water molecules: Si–NHSiH₃, with NH₂ or OH on the centre", "what_changes": "the number of OH groups on the centre", "about": "These values are gathered from the members' own records, and the series may have further members that aren't given here. A pair of members is compared in the methods that have both. The methods disagree on it if two put it in opposite orders, each by more than any stated margin, and it's otherwise too close to tell if one is within that margin. Signs are counted likewise. A percentage is null where the mean size is within the margin. Agreement between methods doesn't show that they're right.", "quantities": [{"quantity": "the free-energy barrier at 25 °C, in kJ/mol, as the largest rise from the separate reactants, their complex or an intermediate", "methods_and_checks": ["Each cluster is a free molecule, whose name gives the bond that breaks after a dash, or as atoms 1 and 2 of its SMILES, and one step's rate isn't a film's etch rate. The functionals' values are def2-TZVPD single points by PySCF 2.15.1, in SMD water unless another continuum is named, on B3LYP-D4's structures, which a learned potential proposed, and with B3LYP-D4's vibrations. Any CCSD(T) is Psi4 1.11's DLPNO, with MP2's correction to the basis limit and ωB97M-V's solvation. The separate reactants are the cluster alone, and the etchant with its waters, each at 1 mol/L but for water, which is pure. Every method's barrier is along the path whose top is the lowest found by ωB97M-V, though it may start from a minimum beside that path, and every method's highest free energy is on that same path, which needn't be the lowest by the other methods. These calculations missed their check against measurements. ωB97M-V's barriers are 13 kJ/mol (17%) off on average for molecules in water, and order 49 of 53 clearly different pairs rightly, but its differences are about as far off as the measured ones are large. Against films' etch rates it's 27 kJ/mol (30%) off for Si, Ge and their compounds, and 44 (54%) too low for metals' oxides. It orders only 24 of 35 clear pairs of films rightly, and wrongly makes nitride faster than silica in dilute HF, and Ge slower than Si in H₂O₂."]}, {"quantity": "the path's highest free energy above the separate reactants at 25 °C, in kJ/mol", "methods_and_checks": ["Each cluster is a free molecule, whose name gives the bond that breaks after a dash, or as atoms 1 and 2 of its SMILES, and one step's rate isn't a film's etch rate. The functionals' values are def2-TZVPD single points by PySCF 2.15.1, in SMD water unless another continuum is named, on B3LYP-D4's structures, which a learned potential proposed, and with B3LYP-D4's vibrations. Any CCSD(T) is Psi4 1.11's DLPNO, with MP2's correction to the basis limit and ωB97M-V's solvation. The separate reactants are the cluster alone, and the etchant with its waters, each at 1 mol/L but for water, which is pure. Every method's barrier is along the path whose top is the lowest found by ωB97M-V, though it may start from a minimum beside that path, and every method's highest free energy is on that same path, which needn't be the lowest by the other methods. These calculations missed their check against measurements. ωB97M-V's barriers are 13 kJ/mol (17%) off on average for molecules in water, and order 49 of 53 clearly different pairs rightly, but its differences are about as far off as the measured ones are large. Against films' etch rates it's 27 kJ/mol (30%) off for Si, Ge and their compounds, and 44 (54%) too low for metals' oxides. It orders only 24 of 35 clear pairs of films rightly, and wrongly makes nitride faster than silica in dilute HF, and Ge slower than Si in H₂O₂."], "members": [{"member": "Si(NH₂)₂(OH)–NHSiH₃", "ωB97M-V": 46.8, "PBE0-D3(BJ)": 38.1, "r²SCAN-D4": 29.9, "LC-ωPBE-D3(BJ)": 42.7, "ωB97M-V in C-PCM": 53.1}, {"member": "Si(OH)₃–NHSiH₃", "ωB97M-V": 57.8, "PBE0-D3(BJ)": 52.7, "r²SCAN-D4": 41.0, "LC-ωPBE-D3(BJ)": 59.8, "ωB97M-V in C-PCM": 56.1}], "agreement": {"margin": 4.0, "all methods": {"on_each_member's_sign": {"agree": 2, "disagree": 0}, "on_each_pair's_order": {"agree": 0, "disagree": 0, "too_close_to_tell": 1}}, "PBE0-D3(BJ) against ωB97M-V": {"on_each_member's_sign": {"agree": 2, "disagree": 0}, "on_each_pair's_order": {"agree": 1, "disagree": 0}, "mean_difference": -6.9, "mean_absolute_difference_as_percent_of_the_mean_size": 13.2, "mean_absolute_difference_in_changes_between_members_as_percent_of_their_mean_size": 32.7}, "r²SCAN-D4 against ωB97M-V": {"on_each_member's_sign": {"agree": 2, "disagree": 0}, "on_each_pair's_order": {"agree": 1, "disagree": 0}, "mean_difference": -16.8, "mean_absolute_difference_as_percent_of_the_mean_size": 32.2, "mean_absolute_difference_in_changes_between_members_as_percent_of_their_mean_size": 0.9}, "LC-ωPBE-D3(BJ) against ωB97M-V": {"on_each_member's_sign": {"agree": 2, "disagree": 0}, "on_each_pair's_order": {"agree": 1, "disagree": 0}, "mean_difference": -1.05, "mean_absolute_difference_as_percent_of_the_mean_size": 5.8, "mean_absolute_difference_in_changes_between_members_as_percent_of_their_mean_size": 55.5}, "ωB97M-V in C-PCM against ωB97M-V": {"on_each_member's_sign": {"agree": 2, "disagree": 0}, "on_each_pair's_order": {"agree": 0, "disagree": 0, "too_close_to_tell": 1}, "mean_difference": 2.3, "mean_absolute_difference_as_percent_of_the_mean_size": 7.6, "mean_absolute_difference_in_changes_between_members_as_percent_of_their_mean_size": 72.7}}}]}